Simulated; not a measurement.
{"series": "added HX (4.5 per nm², or 1 for each (1×1) cell of the unreconstructed face), on β-Si₃N₄(10-10) with 4.5 NH₂ and 4.5 NH per nm²", "what_changes": "the halogen X", "about": "These values are gathered from the members' own records, and the series may have further members that aren't given here. A pair of members is compared in the methods that have both. The methods disagree on it if two put it in opposite orders, each by more than any stated margin, and it's otherwise too close to tell if one is within that margin. Signs are counted likewise. A percentage is null where the mean size is within the margin. Agreement between methods doesn't show that they're right.", "quantities": [{"quantity": "the mean energy of HX(g) → HX(surface, split or whole), in eV", "methods_and_checks": ["r²SCAN+rVV10, on the lowest structures that a search on learned potentials and DFT's relaxations found. A mean or a change counts from the starting surface. RPBE, rev-vdW-DF2 and HSE06 are single points on the r²SCAN+rVV10 structures and lattice, and of those only rev-vdW-DF2 has dispersion. The cell keeps the untreated lattice, so a modified layer can be strained. Energies have no zero-point, thermal or spin–orbit terms, and none is a barrier. These values haven't been checked against measurements."], "members": [{"member": "F", "note": "The added atoms lie on the surface, and break none of its back bonds. Still whole: 0 of the 6 HF. Formed, and still on the surface: 6 NH₃.", "r²SCAN+rVV10": -1.54, "RPBE": -1.23, "rev-vdW-DF2": -1.43, "HSE06": -1.34}, {"member": "Cl", "note": "The added atoms lie on the surface, and break none of its back bonds. Still whole: 0 of the 6 HCl. Formed, and still on the surface: 2 NH₃ (2 bonded to an atom of the surface) and 2 NH₄⁺.", "r²SCAN+rVV10": -1.24, "RPBE": -0.81, "rev-vdW-DF2": -1.18, "HSE06": -1.04}], "agreement": {"margin": 0.03, "all methods": {"on_each_member's_sign": {"agree": 2, "disagree": 0}, "on_each_pair's_order": {"agree": 1, "disagree": 0}}, "RPBE against r²SCAN+rVV10": {"on_each_member's_sign": {"agree": 2, "disagree": 0}, "on_each_pair's_order": {"agree": 1, "disagree": 0}, "mean_difference": 0.37, "mean_absolute_difference_as_percent_of_the_mean_size": 26.6, "mean_absolute_difference_in_changes_between_members_as_percent_of_their_mean_size": 40.0}, "rev-vdW-DF2 against r²SCAN+rVV10": {"on_each_member's_sign": {"agree": 2, "disagree": 0}, "on_each_pair's_order": {"agree": 1, "disagree": 0}, "mean_difference": 0.085, "mean_absolute_difference_as_percent_of_the_mean_size": 6.1, "mean_absolute_difference_in_changes_between_members_as_percent_of_their_mean_size": 16.7}, "HSE06 against r²SCAN+rVV10": {"on_each_member's_sign": {"agree": 2, "disagree": 0}, "on_each_pair's_order": {"agree": 1, "disagree": 0}, "mean_difference": 0.2, "mean_absolute_difference_as_percent_of_the_mean_size": 14.4, "mean_absolute_difference_in_changes_between_members_as_percent_of_their_mean_size": 0.0}}}, {"quantity": "the rise of the vacuum level over the slab's inside, in eV", "methods_and_checks": ["r²SCAN+rVV10, on the lowest structures that a search on learned potentials and DFT's relaxations found. A mean or a change counts from the starting surface. RPBE, rev-vdW-DF2 and HSE06 are single points on the r²SCAN+rVV10 structures and lattice, and of those only rev-vdW-DF2 has dispersion. The cell keeps the untreated lattice, so a modified layer can be strained. Energies have no zero-point, thermal or spin–orbit terms, and none is a barrier. These values haven't been checked against measurements."], "members": [{"member": "F", "r²SCAN+rVV10": 0.28, "RPBE": 0.27, "rev-vdW-DF2": 0.24, "HSE06": 0.34}, {"member": "Cl", "r²SCAN+rVV10": 1.34, "RPBE": 1.35, "rev-vdW-DF2": 1.29, "HSE06": 1.38}], "agreement": {"margin": 0.03, "all methods": {"on_each_member's_sign": {"agree": 2, "disagree": 0}, "on_each_pair's_order": {"agree": 1, "disagree": 0}}, "RPBE against r²SCAN+rVV10": {"on_each_member's_sign": {"agree": 2, "disagree": 0}, "on_each_pair's_order": {"agree": 1, "disagree": 0}, "mean_difference": 0.0, "mean_absolute_difference_as_percent_of_the_mean_size": 1.2, "mean_absolute_difference_in_changes_between_members_as_percent_of_their_mean_size": 1.9}, "rev-vdW-DF2 against r²SCAN+rVV10": {"on_each_member's_sign": {"agree": 2, "disagree": 0}, "on_each_pair's_order": {"agree": 1, "disagree": 0}, "mean_difference": -0.045, "mean_absolute_difference_as_percent_of_the_mean_size": 5.6, "mean_absolute_difference_in_changes_between_members_as_percent_of_their_mean_size": 0.9}, "HSE06 against r²SCAN+rVV10": {"on_each_member's_sign": {"agree": 2, "disagree": 0}, "on_each_pair's_order": {"agree": 1, "disagree": 0}, "mean_difference": 0.05, "mean_absolute_difference_as_percent_of_the_mean_size": 6.2, "mean_absolute_difference_in_changes_between_members_as_percent_of_their_mean_size": 1.9}}}, {"quantity": "the energy to take off NH₃(g), in eV", "methods_and_checks": ["r²SCAN+rVV10. Each value is one local removal from the lowest structure that a search found, with ligands from within 5 Å. What stays behind was only relaxed, so a value is an upper bound, and can jump by several eV between members with the atom that was within reach and how well its hole heals. All the methods share those structures, so their agreement doesn't make such a jump a trend in etching. None has been checked against a measurement. RPBE, rev-vdW-DF2 and HSE06 are single points on the r²SCAN+rVV10 structures and lattice, and of those only rev-vdW-DF2 has dispersion. The cell keeps the untreated lattice, so a modified layer can be strained. Energies have no zero-point, thermal or spin–orbit terms, and none is a barrier."], "members": [{"member": "F", "note": "Bonds cut: none. It had 3 of its 3 ligands already.", "r²SCAN+rVV10": 0.52, "RPBE": 0.13, "rev-vdW-DF2": 0.48, "HSE06": 0.32}, {"member": "Cl", "note": "Bonds cut: 1 N–H. It had 3 of its 3 ligands already.", "r²SCAN+rVV10": 1.52, "RPBE": 1.11, "rev-vdW-DF2": 1.43, "HSE06": 1.4}], "agreement": {"margin": 0.03, "all methods": {"on_each_member's_sign": {"agree": 2, "disagree": 0}, "on_each_pair's_order": {"agree": 1, "disagree": 0}}, "RPBE against r²SCAN+rVV10": {"on_each_member's_sign": {"agree": 2, "disagree": 0}, "on_each_pair's_order": {"agree": 1, "disagree": 0}, "mean_difference": -0.4, "mean_absolute_difference_as_percent_of_the_mean_size": 39.2, "mean_absolute_difference_in_changes_between_members_as_percent_of_their_mean_size": 2.0}, "rev-vdW-DF2 against r²SCAN+rVV10": {"on_each_member's_sign": {"agree": 2, "disagree": 0}, "on_each_pair's_order": {"agree": 1, "disagree": 0}, "mean_difference": -0.065, "mean_absolute_difference_as_percent_of_the_mean_size": 6.4, "mean_absolute_difference_in_changes_between_members_as_percent_of_their_mean_size": 5.0}, "HSE06 against r²SCAN+rVV10": {"on_each_member's_sign": {"agree": 2, "disagree": 0}, "on_each_pair's_order": {"agree": 1, "disagree": 0}, "mean_difference": -0.16, "mean_absolute_difference_as_percent_of_the_mean_size": 15.7, "mean_absolute_difference_in_changes_between_members_as_percent_of_their_mean_size": 8.0}}}]}